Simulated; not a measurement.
{"formula": "KLi6RhO6", "space_group": "R-3m", "property": "orbital make-up of the electronic states", "method": {"name": "r²SCAN, with Löwdin's projections of the states", "program": "our DFT code", "known_error": "In our tests on 61 crystals, our DFT code and VASP agreed within 0.05 eV on a centre and 1 point on a share nine times in ten, but another choice of orbitals often changes a share by 10 to 60% of itself, and typically moves a centre by 0.1 eV, or by 0.3 for an early metal's d and 0.7 for a metal's p."}, "notes": ["Our DFT code projects the states on free atoms' orbitals, made orthogonal by Löwdin's method, and our own script averages over energy, so counts and shares are approximate.", "A shell's centre is the mean energy of the middle 80% of its filled states, over all its element's atoms, and its marks are the means around their 10% and 90% points. Its count includes its share of the bonds, so a formally empty shell has one too.", "What a shell has below the lowest energy that is counted, as in the 2s bands of N, O and F, is left out, so its count can be short.", "Energies are from the Fermi level, and states are counted down to −12 eV, or −17 for K 3p. A shell may have gaps between its marks, so its centre is a mean and needn't be a level. Weight in a distant band can pull a mark far out, and the centre too.", "Densities of states are of both spins, and are converged to about 5%, except beside narrow peaks and in dips. Those at the Fermi level are averaged over about 0.1 eV, so beside a steep edge they take in its tail.", "The empty d shell of K isn't projected on, though those of Ca, Sr and Ba are. So the other atoms' figures take in part of that weight, and can read up to about a fifth higher than they would beside one of those three.", "The rest of the states lies in shells that aren't named, such as most elements' outer s, or in no orbital, as between the atoms. Most metals' empty p shells aren't projected on, so their neighbours' counts and shares take in part of that weight.", "The remaining notes are on the crystal's structure and ground state.", "Without a U, r²SCAN can turn an insulating oxide or halide with moments into a metal.", "r²SCAN can give a metal moments that are too large, or that the real one lacks, and can choose the wrong order."], "caution": "The crystal's structure or ground state is in some doubt; see the notes after the results.", "structure": {"cell": {"a": 8.127, "c": 7.09}, "sites": [["K", "3a", 0, 0, 0], ["Li", "18g", 0.3376, 0, 0.5], ["Rh", "3b", 0, 0, 0.5], ["O", "18h", 0.1173, 0.8827, 0.657]], "relaxed_in": "r²SCAN", "starting_structure": "a guess, made by putting other elements into another crystal's structure, and relaxing or resizing it with learned potentials"}, "values": {"filled_shells": {"K 3p": {"electrons_per_atom": 5.9, "centre_eV": -13.62, "lower_mark_eV": -13.7, "upper_mark_eV": -13.5}, "Rh 4d": {"electrons_per_atom": 6.7, "centre_eV": -4.28, "lower_mark_eV": -5.7, "upper_mark_eV": -0.6}, "O 2p": {"electrons_per_atom": 5.2, "centre_eV": -2.72, "lower_mark_eV": -5.1, "upper_mark_eV": -1.3}}, "states_at_the_fermi_level_per_eV_per_atom": 0.2, "mean_states_per_eV_per_atom_in_ranges_from_the_fermi_level": {"−1.5 to 0 eV": 0.31, "−0.3 to 0 eV": 0.24, "0 to 0.3 eV": 0.37, "0 to 1.5 eV": 0.095}, "shares_at_the_fermi_level_percent": {"Rh 4d": 51, "O 2p": 45, "the rest": 5}, "states_at_the_fermi_level_per_eV_per_atom_of_its_element": {"Rh 4d": 1.39, "O 2p": 0.2}}, "ground_state": {"method": "r²SCAN", "program": "our DFT code", "energy_above_hull_meV_per_atom": 0, "magnetic_order": "ferromagnetic"}, "notes_on_the_results": {"notes": ["Within 1.5 eV of the Fermi level the density of states, per eV and atom and averaged over about 0.1 eV, is highest (0.65) at the lower end of that range. Within 1.5 eV of the Fermi level it is lowest (0.000) at +1.35 eV.", "The remaining notes are on the crystal's structure and ground state.", "The Rh ions lie on a symmetry axis and, by a rough count from the net moment, may have their d level partly filled. Uniform strains that split it led to no clearly lower state, but no run started from a Jahn–Teller distortion that alternates from ion to ion. So r²SCAN could have missed a gap that needs such a distortion, or an order of the orbitals or charges.", "The ground state's Fermi level lies about 0.3 eV above a gap of about 0.3 eV, with 1 electron between them for every 14 atoms, and about 0.4 eV below a gap of about 1.9 eV, with 2 holes between them for every 14 atoms.", "The ground state leaves out spin–orbit coupling, which is strong on Rh, and can change or remove the moments, and with them the order and any gap."]}, "run_times": {"this_property": ["Our DFT code, r²SCAN single point with density of states (14 atoms, 7×7×7 k-mesh, 13×13×13 k-mesh for the density of states, spin-polarised): 30 s on 16 vCPUs (Intel Xeon)."]}}